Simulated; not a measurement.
{"series": "Adsorption of Cl on H-ended Si", "what_changes": "the face", "about": "These values are gathered from the members' own records, and the series may have further members that aren't given here. A pair of members is compared in the methods that have both. The methods disagree on it if two put it in opposite orders, each by more than any stated margin, and it's otherwise too close to tell if one is within that margin. Signs are counted likewise. A percentage is null where the mean size is within the margin. Agreement between methods doesn't show that they're right.", "quantities": [{"quantity": "adsorption energy, in eV", "methods_and_checks": ["Plane-wave PAW DFT, with one adsorbate in a periodic slab's cell. A learned potential proposed the poses, r²SCAN+rVV10 relaxed the best, and the other functionals took its lowest structure, which they relaxed again on metals and left as it was elsewhere, so another form may be lower in them. Each value is for the lowest structure found in which the adsorbate stays whole, counted from the clean slab and the free adsorbate, and is negative for binding. A member that reacted in every start, or in effect in its lowest structure, is missing. Reactions weren't searched for and no barrier was calculated, so a member with no remark on a lower product may be only metastable too. Members can also differ in their cell, as each one's coverage shows, and unlike surfaces in their slab's thickness and in how fully they're ended."], "members": [{"member": "Si(100)-(2×1), with one H on each dimer atom", "note": "0.8 per nm²; Cl bonded to the surface's Si at 2.08 Å, with 1 Si–Si bond of the slab opened; its class is unchecked against measurements", "r²SCAN+rVV10": -2.06, "rev-vdW-DF2": -2.01, "RPBE-D3": -1.97, "HSE06-D3": -2.04, "ωB97M-V": -1.9}, {"member": "Si(110), with one H on each top Si atom", "note": "0.8 per nm²; Cl bonded to the surface's Si at 2.09 Å, with 1 Si–Si bond of the slab opened; its class is unchecked against measurements", "r²SCAN+rVV10": -1.75, "rev-vdW-DF2": -1.76, "RPBE-D3": -1.72, "HSE06-D3": -1.72, "ωB97M-V": -1.56}, {"member": "Si(111), with one H on each top Si atom", "note": "0.9 per nm²; Cl bonded to the surface's Si at 2.12 Å, with 1 Si–Si bond of the slab opened; its class is unchecked against measurements", "r²SCAN+rVV10": -1.58, "rev-vdW-DF2": -1.6, "RPBE-D3": -1.51, "HSE06-D3": -1.57, "ωB97M-V": -1.38}], "agreement": {"margin": 0.05, "all methods": {"on_each_member's_sign": {"agree": 3, "disagree": 0}, "on_each_pair's_order": {"agree": 3, "disagree": 0}}, "rev-vdW-DF2 against r²SCAN+rVV10": {"on_each_member's_sign": {"agree": 3, "disagree": 0}, "on_each_pair's_order": {"agree": 3, "disagree": 0}, "mean_difference": 0.00667, "mean_absolute_difference_as_percent_of_the_mean_size": 1.5, "mean_absolute_difference_in_changes_between_members_as_percent_of_their_mean_size": 14.6}, "RPBE-D3 against r²SCAN+rVV10": {"on_each_member's_sign": {"agree": 3, "disagree": 0}, "on_each_pair's_order": {"agree": 3, "disagree": 0}, "mean_difference": 0.0633, "mean_absolute_difference_as_percent_of_the_mean_size": 3.5, "mean_absolute_difference_in_changes_between_members_as_percent_of_their_mean_size": 12.5}, "HSE06-D3 against r²SCAN+rVV10": {"on_each_member's_sign": {"agree": 3, "disagree": 0}, "on_each_pair's_order": {"agree": 3, "disagree": 0}, "mean_difference": 0.02, "mean_absolute_difference_as_percent_of_the_mean_size": 1.1, "mean_absolute_difference_in_changes_between_members_as_percent_of_their_mean_size": 4.2}, "ωB97M-V against r²SCAN+rVV10": {"on_each_member's_sign": {"agree": 3, "disagree": 0}, "on_each_pair's_order": {"agree": 3, "disagree": 0}, "mean_difference": 0.183, "mean_absolute_difference_as_percent_of_the_mean_size": 10.2, "mean_absolute_difference_in_changes_between_members_as_percent_of_their_mean_size": 8.3}}}]}